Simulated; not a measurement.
{"formula": "Hf2Rh5As", "space_group": "Pbam", "property": "plasma frequency and Fermi velocity", "method": {"name": "r²SCAN", "program": "The DFT code and BoltzTraP2 26.3.1", "known_error": "In our tests on 28 metals, its plasma frequencies missed the measured ones by 13% in the median and were mostly too high, most of all in the magnets Fe and FeSn, at 1.7 and 2.6 times the measured."}, "notes": ["BoltzTraP2 interpolated the bands from 1017 irreducible k-points. The sums over the Fermi surface are at 300 K, without spin–orbit coupling. The plasma frequency is Drude's, unscreened. All electrons are taken to have one mean free path λ, which isn't calculated. Correlations that make electrons heavier are left out."], "caution": "Some of these results are doubtful; see the notes after them.", "structure": {"cell": {"a": 5.573, "b": 10.812, "c": 4.021}, "sites": [["Hf", "4g", 0.1746, 0.1426, 0], ["Rh", "2b", 0, 0, 0.5], ["Rh", "4g", 0.1869, 0.3944, 0], ["Rh", "4h", 0.0684, 0.7429, 0.5], ["As", "2d", 0, 0.5, 0.5]], "relaxed_in": "r²SCAN", "starting_structure": "a guess, made by putting other elements into another crystal's structure, and relaxing or resizing it with learned potentials"}, "values": {"plasma_frequency_eV": 0.77, "rms_fermi_velocity_1e5_m_per_s": 2.39, "resistivity_times_mean_free_path_1e-16_ohm_m2": 234, "lowest_plasma_frequency_eV": 0.57, "highest_plasma_frequency_eV": 0.93, "resistivity_times_mean_free_path_along_best_axis_1e-16_ohm_m2": 157, "resistivity_times_mean_free_path_along_worst_axis_1e-16_ohm_m2": 408}, "ground_state": {"method": "r²SCAN", "program": "dft", "energy_above_hull_meV_per_atom": 0, "magnetic_order": "none"}, "notes_on_the_results": {"notes": ["The plasma frequency is 0.93 eV along c, 0.76 along b and 0.57 along a, with a root mean square of 0.77. On their own k-mesh, these sums have 0.060 states per eV and atom at the Fermi level.", "The resistivity times λ is 157 × 10⁻¹⁶ Ω m² along c, 252 along b and 408 along a, with a harmonic mean of 234.", "In this method it has few carriers, whose number rests on a slight overlap of the bands, so these figures are only rough.", "The remaining notes are on the crystal's structure and ground state.", "The ground state's bands, in r²SCAN, touch or overlap only slightly, and that functional can close a real gap."]}, "run_times": {"this_property": ["r²SCAN single point with band energies, 8 runs (16 atoms, 180 k-points): from 16 s (bands at 165 k-points) to 78 s (bands at 320 k-points) on 16 vCPUs, summing to 7.1 min.", "BoltzTraP2, band interpolation and Boltzmann transport, 4 runs (16 atoms, 7 bands): from 3 s (64 irreducible k-points) to 9 s (1,017 irreducible k-points) on 4 vCPUs (AMD EPYC), summing to 19 s.", "Together these used 1.9 vCPU-hours."]}}